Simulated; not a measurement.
{"series": "Diffusion of H as an interstitial along grain boundaries of Al3Sc (L12)", "what_changes": "the boundary", "about": "These values are gathered from the members' own records, and the series may have further members that aren't given here. A pair of members is compared in the methods that have both. The methods disagree on it if two put it in opposite orders, each by more than any stated margin, and it's otherwise too close to tell if one is within that margin. Signs are counted likewise. A percentage is null where the mean size is within the margin. Agreement between methods doesn't show that they're right.", "quantities": [{"quantity": "migration barrier in the easiest direction, in eV", "methods_and_checks": ["r²SCAN forms and saddles in the DFT code, from a learned potential's search, with the other methods as single points on those structures, scaled to their own lattices. They're at 0 K, with one defect in a small periodic cell. Each migration barrier counts from the lowest state in its own cell, so a boundary that binds the mover can have a higher one than the crystal and still carry more. A migration barrier leaves out the cost of forming the defect. Antisites weren't sought beside a guest, while one of the host's own defects stands for any small group that was found with that atom less or more. Too few measurements could be compared to pass or fail our migration barriers in conducting compounds. The mean error of r²SCAN was 1.56 eV for 3 loosely measured activation energies of guests in films of TiN (205% of their size, with all of ours too high). Such measurements disagree widely, and a film may have open gaps between its grains."], "members": [{"member": "Σ11 (113)[1-10] symmetric tilt boundary", "r²SCAN": 0.65, "PBEsol": 0.61, "RPBE": 0.57}, {"member": "Σ5 (210)[001] symmetric tilt boundary", "r²SCAN": 0.4, "PBEsol": 0.43, "RPBE": 0.38}, {"member": "Σ3 (112)[1-10] symmetric tilt boundary", "r²SCAN": 0.56, "PBEsol": 0.52, "RPBE": 0.51}, {"member": "Σ5 (310)[001] symmetric tilt boundary", "r²SCAN": 0.31, "PBEsol": 0.32, "RPBE": 0.27}], "agreement": {"margin": 0.05, "all methods": {"on_each_member's_sign": {"agree": 4, "disagree": 0}, "on_each_pair's_order": {"agree": 6, "disagree": 0}}, "PBEsol against r²SCAN": {"on_each_member's_sign": {"agree": 4, "disagree": 0}, "on_each_pair's_order": {"agree": 6, "disagree": 0}, "mean_difference": -0.01, "mean_absolute_difference_as_percent_of_the_mean_size": 6.3, "mean_absolute_difference_in_changes_between_members_as_percent_of_their_mean_size": 22.0}, "RPBE against r²SCAN": {"on_each_member's_sign": {"agree": 4, "disagree": 0}, "on_each_pair's_order": {"agree": 6, "disagree": 0}, "mean_difference": -0.0475, "mean_absolute_difference_as_percent_of_the_mean_size": 9.9, "mean_absolute_difference_in_changes_between_members_as_percent_of_their_mean_size": 16.1}}}, {"quantity": "segregation energy of the lowest state, in eV (negative where it's bound)", "methods_and_checks": ["r²SCAN forms and saddles in the DFT code, from a learned potential's search, with the other methods as single points on those structures, scaled to their own lattices. They're at 0 K, with one defect in a small periodic cell. Each migration barrier counts from the lowest state in its own cell, so a boundary that binds the mover can have a higher one than the crystal and still carry more. A migration barrier leaves out the cost of forming the defect. Antisites weren't sought beside a guest, while one of the host's own defects stands for any small group that was found with that atom less or more. Too few measurements could be compared to pass or fail our migration barriers in conducting compounds. The mean error of r²SCAN was 1.56 eV for 3 loosely measured activation energies of guests in films of TiN (205% of their size, with all of ours too high). Such measurements disagree widely, and a film may have open gaps between its grains."], "members": [{"member": "Σ11 (113)[1-10] symmetric tilt boundary", "r²SCAN": -0.81, "PBEsol": -0.69, "RPBE": -0.73}, {"member": "Σ5 (210)[001] symmetric tilt boundary", "r²SCAN": -0.47, "PBEsol": -0.45, "RPBE": -0.45}, {"member": "Σ3 (112)[1-10] symmetric tilt boundary", "r²SCAN": -0.74, "PBEsol": -0.69, "RPBE": -0.68}, {"member": "Σ5 (310)[001] symmetric tilt boundary", "r²SCAN": -0.74, "PBEsol": -0.71, "RPBE": -0.67}], "agreement": {"margin": 0.05, "all methods": {"on_each_member's_sign": {"agree": 4, "disagree": 0}, "on_each_pair's_order": {"agree": 3, "disagree": 0, "too_close_to_tell": 3}}, "PBEsol against r²SCAN": {"on_each_member's_sign": {"agree": 4, "disagree": 0}, "on_each_pair's_order": {"agree": 3, "disagree": 0, "too_close_to_tell": 3}, "mean_difference": 0.055, "mean_absolute_difference_as_percent_of_the_mean_size": 8.0, "mean_absolute_difference_in_changes_between_members_as_percent_of_their_mean_size": 31.4}, "RPBE against r²SCAN": {"on_each_member's_sign": {"agree": 4, "disagree": 0}, "on_each_pair's_order": {"agree": 4, "disagree": 0, "too_close_to_tell": 2}, "mean_difference": 0.0575, "mean_absolute_difference_as_percent_of_the_mean_size": 8.3, "mean_absolute_difference_in_changes_between_members_as_percent_of_their_mean_size": 18.6}}}, {"quantity": "migration barrier in the easiest direction less the perfect crystal's, in eV", "methods_and_checks": ["r²SCAN forms and saddles in the DFT code, from a learned potential's search, with the other methods as single points on those structures, scaled to their own lattices. They're at 0 K, with one defect in a small periodic cell. Each migration barrier counts from the lowest state in its own cell, so a boundary that binds the mover can have a higher one than the crystal and still carry more. A migration barrier leaves out the cost of forming the defect. Antisites weren't sought beside a guest, while one of the host's own defects stands for any small group that was found with that atom less or more. Too few measurements could be compared to pass or fail our migration barriers in conducting compounds. The mean error of r²SCAN was 1.56 eV for 3 loosely measured activation energies of guests in films of TiN (205% of their size, with all of ours too high). Such measurements disagree widely, and a film may have open gaps between its grains."], "members": [{"member": "Σ11 (113)[1-10] symmetric tilt boundary", "r²SCAN": 0.49, "PBEsol": 0.41, "RPBE": 0.42}, {"member": "Σ5 (210)[001] symmetric tilt boundary", "r²SCAN": 0.24, "PBEsol": 0.23, "RPBE": 0.23}, {"member": "Σ3 (112)[1-10] symmetric tilt boundary", "r²SCAN": 0.41, "PBEsol": 0.32, "RPBE": 0.36}, {"member": "Σ5 (310)[001] symmetric tilt boundary", "r²SCAN": 0.16, "PBEsol": 0.12, "RPBE": 0.13}], "agreement": {"margin": 0.05, "all methods": {"on_each_member's_sign": {"agree": 4, "disagree": 0}, "on_each_pair's_order": {"agree": 6, "disagree": 0}}, "PBEsol against r²SCAN": {"on_each_member's_sign": {"agree": 4, "disagree": 0}, "on_each_pair's_order": {"agree": 6, "disagree": 0}, "mean_difference": -0.055, "mean_absolute_difference_as_percent_of_the_mean_size": 16.9, "mean_absolute_difference_in_changes_between_members_as_percent_of_their_mean_size": 24.1}, "RPBE against r²SCAN": {"on_each_member's_sign": {"agree": 4, "disagree": 0}, "on_each_pair's_order": {"agree": 6, "disagree": 0}, "mean_difference": -0.04, "mean_absolute_difference_as_percent_of_the_mean_size": 12.3, "mean_absolute_difference_in_changes_between_members_as_percent_of_their_mean_size": 17.2}}}, {"quantity": "activation energy of that mover's dilute flux in the easiest direction less the perfect crystal's, in eV (with the segregation energy counted)", "methods_and_checks": ["r²SCAN forms and saddles in the DFT code, from a learned potential's search, with the other methods as single points on those structures, scaled to their own lattices. They're at 0 K, with one defect in a small periodic cell. Each migration barrier counts from the lowest state in its own cell, so a boundary that binds the mover can have a higher one than the crystal and still carry more. A migration barrier leaves out the cost of forming the defect. Antisites weren't sought beside a guest, while one of the host's own defects stands for any small group that was found with that atom less or more. Too few measurements could be compared to pass or fail our migration barriers in conducting compounds. The mean error of r²SCAN was 1.56 eV for 3 loosely measured activation energies of guests in films of TiN (205% of their size, with all of ours too high). Such measurements disagree widely, and a film may have open gaps between its grains."], "members": [{"member": "Σ11 (113)[1-10] symmetric tilt boundary", "r²SCAN": -0.31, "PBEsol": -0.28, "RPBE": -0.31}, {"member": "Σ5 (210)[001] symmetric tilt boundary", "r²SCAN": -0.23, "PBEsol": -0.22, "RPBE": -0.21}, {"member": "Σ3 (112)[1-10] symmetric tilt boundary", "r²SCAN": -0.34, "PBEsol": -0.37, "RPBE": -0.32}, {"member": "Σ5 (310)[001] symmetric tilt boundary", "r²SCAN": -0.58, "PBEsol": -0.59, "RPBE": -0.54}], "agreement": {"margin": 0.05, "all methods": {"on_each_member's_sign": {"agree": 4, "disagree": 0}, "on_each_pair's_order": {"agree": 5, "disagree": 0, "too_close_to_tell": 1}}, "PBEsol against r²SCAN": {"on_each_member's_sign": {"agree": 4, "disagree": 0}, "on_each_pair's_order": {"agree": 5, "disagree": 0, "too_close_to_tell": 1}, "mean_difference": 0.0, "mean_absolute_difference_as_percent_of_the_mean_size": 5.5, "mean_absolute_difference_in_changes_between_members_as_percent_of_their_mean_size": 18.5}, "RPBE against r²SCAN": {"on_each_member's_sign": {"agree": 4, "disagree": 0}, "on_each_pair's_order": {"agree": 5, "disagree": 0, "too_close_to_tell": 1}, "mean_difference": 0.02, "mean_absolute_difference_as_percent_of_the_mean_size": 5.5, "mean_absolute_difference_in_changes_between_members_as_percent_of_their_mean_size": 11.1}}}]}